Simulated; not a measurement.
{"series": "Wet etching by H₃O⁺ (hydrolysis), with 3 further water molecules: Si–NHSiH₃, with OH or F on the centre", "what_changes": "the number of F groups on the centre", "about": "These values are gathered from the members' own records, and the series may have further members that aren't given here. A pair of members is compared in the methods that have both. The methods disagree on it if two put it in opposite orders, each by more than any stated margin, and it's otherwise too close to tell if one is within that margin. Signs are counted likewise. A percentage is null where the mean size is within the margin. Agreement between methods doesn't show that they're right.", "quantities": [{"quantity": "the free-energy barrier at 25 °C, in kJ/mol, as the largest rise from the separate reactants, their complex or an intermediate", "methods_and_checks": ["Each cluster is a free molecule, whose name gives the bond that breaks after a dash, or as atoms 1 and 2 of its SMILES, and one step's rate isn't a film's etch rate. The functionals' values are def2-TZVPD single points by PySCF 2.15.1, in SMD water unless another continuum is named, on B3LYP-D4's structures, which a learned potential proposed, and with B3LYP-D4's vibrations. Any CCSD(T) is Psi4 1.11's DLPNO, with MP2's correction to the basis limit and ωB97M-V's solvation. The separate reactants are the cluster alone, and the etchant with its waters, each at 1 mol/L but for water, which is pure. Every method's barrier is along the path whose top is the lowest found by ωB97M-V, though it may start from a minimum beside that path, and every method's highest free energy is on that same path, which needn't be the lowest by the other methods. These calculations missed their check against measurements. ωB97M-V's barriers are 13 kJ/mol (17%) off on average for molecules in water, and order 49 of 53 clearly different pairs rightly, but its differences are about as far off as the measured ones are large. Against films' etch rates it's 27 kJ/mol (30%) off for Si, Ge and their compounds, and 44 (54%) too low for metals' oxides. It orders only 24 of 35 clear pairs of films rightly, and wrongly makes nitride faster than silica in dilute HF, and Ge slower than Si in H₂O₂.", "Water's own path also runs in such a bath, so a barrier above water's doesn't mean that this etchant slows the step."], "members": [{"member": "Si(OH)₃–NHSiH₃", "note": "Associative.", "ωB97M-V": 42.5, "PBE0-D3(BJ)": 43.1, "r²SCAN-D4": 37.5, "LC-ωPBE-D3(BJ)": 47.5, "CCSD(T)": 48.2, "ωB97M-V in C-PCM": 43.0}, {"member": "Si(OH)₂F–NHSiH₃", "note": "Associative.", "ωB97M-V": 46.8, "PBE0-D3(BJ)": 51.1, "r²SCAN-D4": 46.4, "LC-ωPBE-D3(BJ)": 53.4, "CCSD(T)": 49.7, "ωB97M-V in C-PCM": 37.4}, {"member": "SiF₃–NHSiH₃", "note": "Associative. Its record lists a doubt.", "ωB97M-V": 52.9, "PBE0-D3(BJ)": 54.7, "r²SCAN-D4": 49.0, "LC-ωPBE-D3(BJ)": 55.9, "CCSD(T)": 62.2, "ωB97M-V in C-PCM": 72.3}], "agreement": {"margin": 4.0, "all methods": {"on_each_member's_sign": {"agree": 3, "disagree": 0}, "on_each_pair's_order": {"agree": 1, "disagree": 1, "too_close_to_tell": 1}}, "PBE0-D3(BJ) against ωB97M-V": {"on_each_member's_sign": {"agree": 3, "disagree": 0}, "on_each_pair's_order": {"agree": 2, "disagree": 0, "too_close_to_tell": 1}, "mean_difference": 2.23, "mean_absolute_difference_as_percent_of_the_mean_size": 4.7, "mean_absolute_difference_in_changes_between_members_as_percent_of_their_mean_size": 35.6}, "r²SCAN-D4 against ωB97M-V": {"on_each_member's_sign": {"agree": 3, "disagree": 0}, "on_each_pair's_order": {"agree": 2, "disagree": 0, "too_close_to_tell": 1}, "mean_difference": -3.1, "mean_absolute_difference_as_percent_of_the_mean_size": 6.5, "mean_absolute_difference_in_changes_between_members_as_percent_of_their_mean_size": 44.2}, "LC-ωPBE-D3(BJ) against ωB97M-V": {"on_each_member's_sign": {"agree": 3, "disagree": 0}, "on_each_pair's_order": {"agree": 2, "disagree": 0, "too_close_to_tell": 1}, "mean_difference": 4.87, "mean_absolute_difference_as_percent_of_the_mean_size": 10.3, "mean_absolute_difference_in_changes_between_members_as_percent_of_their_mean_size": 34.6}, "CCSD(T) against ωB97M-V": {"on_each_member's_sign": {"agree": 3, "disagree": 0}, "on_each_pair's_order": {"agree": 2, "disagree": 0, "too_close_to_tell": 1}, "mean_difference": 5.97, "mean_absolute_difference_as_percent_of_the_mean_size": 12.6, "mean_absolute_difference_in_changes_between_members_as_percent_of_their_mean_size": 61.5}, "ωB97M-V in C-PCM against ωB97M-V": {"on_each_member's_sign": {"agree": 3, "disagree": 0}, "on_each_pair's_order": {"agree": 2, "disagree": 1}, "mean_difference": 3.5, "mean_absolute_difference_as_percent_of_the_mean_size": 20.6, "mean_absolute_difference_in_changes_between_members_as_percent_of_their_mean_size": 276.9}}}, {"quantity": "the path's highest free energy above the separate reactants at 25 °C, in kJ/mol", "methods_and_checks": ["Each cluster is a free molecule, whose name gives the bond that breaks after a dash, or as atoms 1 and 2 of its SMILES, and one step's rate isn't a film's etch rate. The functionals' values are def2-TZVPD single points by PySCF 2.15.1, in SMD water unless another continuum is named, on B3LYP-D4's structures, which a learned potential proposed, and with B3LYP-D4's vibrations. Any CCSD(T) is Psi4 1.11's DLPNO, with MP2's correction to the basis limit and ωB97M-V's solvation. The separate reactants are the cluster alone, and the etchant with its waters, each at 1 mol/L but for water, which is pure. Every method's barrier is along the path whose top is the lowest found by ωB97M-V, though it may start from a minimum beside that path, and every method's highest free energy is on that same path, which needn't be the lowest by the other methods. These calculations missed their check against measurements. ωB97M-V's barriers are 13 kJ/mol (17%) off on average for molecules in water, and order 49 of 53 clearly different pairs rightly, but its differences are about as far off as the measured ones are large. Against films' etch rates it's 27 kJ/mol (30%) off for Si, Ge and their compounds, and 44 (54%) too low for metals' oxides. It orders only 24 of 35 clear pairs of films rightly, and wrongly makes nitride faster than silica in dilute HF, and Ge slower than Si in H₂O₂.", "Water's own path also runs in such a bath, so a barrier above water's doesn't mean that this etchant slows the step."], "members": [{"member": "Si(OH)₃–NHSiH₃", "ωB97M-V": 42.5, "PBE0-D3(BJ)": 43.1, "r²SCAN-D4": 37.5, "LC-ωPBE-D3(BJ)": 47.5, "CCSD(T)": 48.2, "ωB97M-V in C-PCM": 43.0}, {"member": "Si(OH)₂F–NHSiH₃", "ωB97M-V": 46.8, "PBE0-D3(BJ)": 51.1, "r²SCAN-D4": 46.4, "LC-ωPBE-D3(BJ)": 53.4, "CCSD(T)": 49.7, "ωB97M-V in C-PCM": 37.4}, {"member": "SiF₃–NHSiH₃", "ωB97M-V": 52.9, "PBE0-D3(BJ)": 54.7, "r²SCAN-D4": 49.0, "LC-ωPBE-D3(BJ)": 55.9, "CCSD(T)": 62.2, "ωB97M-V in C-PCM": 72.3}], "agreement": {"margin": 4.0, "all methods": {"on_each_member's_sign": {"agree": 3, "disagree": 0}, "on_each_pair's_order": {"agree": 1, "disagree": 1, "too_close_to_tell": 1}}, "PBE0-D3(BJ) against ωB97M-V": {"on_each_member's_sign": {"agree": 3, "disagree": 0}, "on_each_pair's_order": {"agree": 2, "disagree": 0, "too_close_to_tell": 1}, "mean_difference": 2.23, "mean_absolute_difference_as_percent_of_the_mean_size": 4.7, "mean_absolute_difference_in_changes_between_members_as_percent_of_their_mean_size": 35.6}, "r²SCAN-D4 against ωB97M-V": {"on_each_member's_sign": {"agree": 3, "disagree": 0}, "on_each_pair's_order": {"agree": 2, "disagree": 0, "too_close_to_tell": 1}, "mean_difference": -3.1, "mean_absolute_difference_as_percent_of_the_mean_size": 6.5, "mean_absolute_difference_in_changes_between_members_as_percent_of_their_mean_size": 44.2}, "LC-ωPBE-D3(BJ) against ωB97M-V": {"on_each_member's_sign": {"agree": 3, "disagree": 0}, "on_each_pair's_order": {"agree": 2, "disagree": 0, "too_close_to_tell": 1}, "mean_difference": 4.87, "mean_absolute_difference_as_percent_of_the_mean_size": 10.3, "mean_absolute_difference_in_changes_between_members_as_percent_of_their_mean_size": 34.6}, "CCSD(T) against ωB97M-V": {"on_each_member's_sign": {"agree": 3, "disagree": 0}, "on_each_pair's_order": {"agree": 2, "disagree": 0, "too_close_to_tell": 1}, "mean_difference": 5.97, "mean_absolute_difference_as_percent_of_the_mean_size": 12.6, "mean_absolute_difference_in_changes_between_members_as_percent_of_their_mean_size": 61.5}, "ωB97M-V in C-PCM against ωB97M-V": {"on_each_member's_sign": {"agree": 3, "disagree": 0}, "on_each_pair's_order": {"agree": 2, "disagree": 1}, "mean_difference": 3.5, "mean_absolute_difference_as_percent_of_the_mean_size": 20.6, "mean_absolute_difference_in_changes_between_members_as_percent_of_their_mean_size": 276.9}}}]}